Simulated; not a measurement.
{"formula": "NbTcS4", "space_group": "Pm", "property": "orbital make-up of the electronic states", "method": {"name": "r²SCAN+rVV10, with Löwdin's projections of the states", "program": "our DFT code", "known_error": "In our tests on 61 crystals, our DFT code and VASP agreed within 0.05 eV on a centre and 1 point on a share nine times in ten, but another choice of orbitals often changes a share by 10 to 60% of itself, and typically moves a centre by 0.1 eV, or by 0.3 for an early metal's d and 0.7 for a metal's p."}, "notes": ["Our DFT code projects the states on free atoms' orbitals, made orthogonal by Löwdin's method, and our own script averages over energy, so counts and shares are approximate.", "A shell's centre is the mean energy of the middle 80% of its filled states, over all its element's atoms, and its marks are the means around their 10% and 90% points. Its count includes its share of the bonds, so a formally empty shell has one too.", "Energies are from the valence-band top, and states are counted down to −12 eV, or −17 for Nb 4d and S 3p. A shell may have gaps between its marks, so its centre is a mean and needn't be a level. Weight in a distant band can pull a mark far out, and the centre too.", "The shares of the highest filled and the lowest empty state are means over any states that are degenerate with them. Those within 0.3 eV can differ, since a flatter band nearby can outweigh that state.", "The rest of the states lies in shells that aren't named, such as most elements' outer s, or in no orbital, as between the atoms. Most metals' empty p shells aren't projected on, so their neighbours' counts and shares take in part of that weight."], "caution": "The crystal's structure or ground state is in some doubt; see the notes after the results.", "values": {"filled_shells": {"Nb 4d": {"electrons_per_atom": 4.1, "centre_eV": null, "lower_mark_eV": null, "upper_mark_eV": -1.1}, "Tc 4d": {"electrons_per_atom": 5.6, "centre_eV": -3.51, "lower_mark_eV": -6.0, "upper_mark_eV": -1.2}, "S 3p": {"electrons_per_atom": 4.3, "centre_eV": -3.82, "lower_mark_eV": -6.1, "upper_mark_eV": -1.7}}, "shares_within_0.3_eV_of_the_valence_band_top_percent": {"S 3p": 37, "Tc 4d": 31, "Nb 4d": 26, "the rest": 6}, "shares_within_0.3_eV_of_the_conduction_band_bottom_percent": {"Tc 4d": 69, "S 3p": 22, "Nb 4d": 5, "the rest": 4}, "shares_of_the_highest_filled_state_percent": {"S 3p": 35, "Tc 4d": 35, "Nb 4d": 23, "the rest": 7}, "shares_of_the_lowest_empty_state_percent": {"Tc 4d": 78, "S 3p": 14, "Nb 4d": 3, "the rest": 4}}, "structure": {"cell": {"a": 5.549, "b": 3.209, "c": 6.458, "beta": 107.12}, "sites": [["Nb", "1a", 0, 0, 0], ["Tc", "1b", 0.502, 0.5, 0.0002], ["S", "1a", 0.255, 0, 0.7515], ["S", "1a", 0.4249, 0, 0.2482], ["S", "1b", 0.7364, 0.5, 0.744], ["S", "1b", 0.9122, 0.5, 0.257]], "relaxed_in": "r²SCAN+rVV10", "starting_structure": "a guess, made by putting other elements into another crystal's structure, and relaxing or resizing it with learned potentials"}, "ground_state": {"method": "r²SCAN+rVV10", "program": "our DFT code", "energy_above_hull_meV_per_atom": 0, "magnetic_order": "none"}, "notes_on_the_results": {"notes": ["Part of Nb 4d lies far down, among the s bands, which pull its lower mark down to −10.1 eV, and can pull its centre too, which comes out at −3.65 eV, so neither is given as a value.", "The remaining notes are on the crystal's structure and ground state.", "In r²SCAN+rVV10, a gap as narrow as this crystal's is often half the real one, or less."]}, "run_times": {"this_property": ["Our DFT code, r²SCAN+rVV10 single point with density of states (6 atoms, 270 k-points, 1,683-point k-mesh for the density of states): 15 s on 16 vCPUs (AMD EPYC)."]}}